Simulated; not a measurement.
{"property": "local vibrational modes of a defect", "host": "rutile GeO₂", "formula": "GeO2", "defect": "Al on a site of Ge paired with Si on a site of Ge", "symbol": "Al_Ge–Si_Ge", "charge": "-1", "space_group_of_the_host": "P4_2/mnm", "series": ["Local modes of Si on a site of Ge paired with another defect, in rutile GeO₂", "Local modes of Al_Ge–Si_Ge in rutile GeO₂, by charge", "Local modes of Al_Ge–Si_Ge(-1) across hosts"], "method": "Every value is calculated by DFT, and not measured, in the plane-wave PAW program VASP 6.6.1, and is in the meta-GGA r²SCAN unless it's under another method's name. The cell has 84 sites, on the lattice of r²SCAN in our DFT code, with one mean-value k-point, a cutoff of 500 eV and the PAW files Al, Ge_d, O_GW_new and Si. Its charge has a uniform background, and its forces no correction for that. Each run began with a rough one in PBEsol, from neutral atoms, whose mismatch in charge can set off a BRMIX warning there. The form and spin that it starts from were the lowest at this charge in HSE06, in a search of many sites, shapes and spins in our DFT code, on an earlier build, in which this charge is stable for some Fermi levels. That leaves out states whose carrier spreads into the host's bands. Such a search misses a lower form in about 4% of cases. r²SCAN relaxed that start, and moved each light atom (Si#2 and Al#1) by ±0.02 Å along three axes. The other force constants began as the perfect supercell's in r²SCAN, with guessed springs for new bonds. Those that a local mode needs were then calculated, by further moves along it, until at least 95% of it lay along calculated moves. That analysis is by our own code. To compare methods, the screened hybrid HSE06 and the GGAs PBEsol and RPBE were each set to relax the defect in that cell, and to move one light atom there along its stiffest axis. All keep that one lattice. Each method's own would change its values. There is no dispersion term, spin–orbit coupling, temperature or zero-point expansion of the lattice.", "lab_check": "For modes of heavier atoms, r²SCAN passed a check against 45 measured lines in semiconductors, with none in an oxide. It found no mode for one. Its harmonic values of the rest were 2.0% off on average and 9% at worst, and its changes between defects in one host were 8% off, with the right sign in 269 of the 270 that were over 3%. HSE06 was about 2% off, and PBEsol and RPBE 3 to 4% too low. Over both H and heavier atoms, 45 isotope shifts were 4.6% off. Most of the measured lines were read in abstracts, reviews and tables, and no mode in a gap of the host's bands was among them.", "known_error": "In 95 defects in oxides, nitrides and other crystals with wide gaps, a cell of about twice this size changed local modes by 0.5% on average and 2.6% at most, but for one that relaxed otherwise. A 2×2×2 k-mesh changed those of about 120 defects by 0.2% on average and 3% at most. Harder PAW files at 950 eV changed 115 defects' modes by 0.5% on average and 7% at most. Moving every atom changed three defects' by at most 0.2%. A mode near a band's edge can count as local in one cell and not in another, and one can be missed if it's weakly localised, above all in a gap, or if it lies mostly on a displaced neighbour. Under 1,000 cm⁻¹ HSE06's values, which come from its forces, are now and then rough. ", "definitions": "A local mode here lies outside the perfect crystal's phonon bands (over 1% above their top, or in a gap and 2.5% clear of them), and has at least 30% of its kinetic energy on the light atoms and their neighbours. The defect's other atoms may have modes of their own, which are given apart, and only where they were calculated and lie over 2% above the bands. The point group is that of the atoms within about 3 Å of the defect, to 0.05 Å. Modes that it makes degenerate are given as one, at their mean, since the cell's shape and its k-points can split them, and can lower the point group too. Wavenumbers are harmonic unless they're called anharmonic, and are for each element's commonest isotope. Whether a mode shows in infrared absorption or Raman scattering isn't calculated. A light atom's force constants and own wavenumbers are with every other atom held, along its three principal axes, and aren't lines of a spectrum. Its quartiles are those of the wavenumbers among which its kinetic energy along that axis is shared once all atoms move. Inside the host's bands these are rough, since they rest mostly on the perfect crystal's force constants, and are no sharp lines. A small v is a vacancy.", "notes": ["The perfect host's force constants were calculated with the PAW file Ge_d_GW in place of Ge_d."], "structure_in_r²SCAN": {"shape": "One Al lies on a 6-fold site of Ge, with 6 O at 1.89 to 1.91 Å. One Si lies on a 6-fold site of Ge, with 6 O at 1.76 to 1.85 Å. Those two atoms are 2.80 Å apart.", "point_group": "C2v", "atoms_Å": {"Al#1": "0.000 0.000 0.000", "Si#2": "0.000 0.001 2.801", "O#3": "0.826 -0.831 1.487", "O#4": "-0.826 0.834 1.488", "O#5": "-0.824 0.835 4.188", "O#6": "0.828 -0.831 4.188", "O#7": "1.313 1.306 2.837", "O#8": "-1.313 -1.304 2.834", "O#9": "-0.850 0.859 -1.458", "O#10": "0.850 -0.862 -1.459", "O#11": "1.354 1.344 -0.029", "O#12": "-1.355 -1.344 -0.032"}, "largest_force_left_eV/Å": 0.008}, "electrons_in_r²SCAN": {"net_spin_μB": 0, "least_gap_within_one_spin_at_the_k_point_eV": 3.57, "energies_of_other_net_spins_above_it_unrelaxed_eV": {"2 μB": 3.55}}, "top_of_the_host's_phonon_bands_in_r²SCAN": "864 cm⁻¹, from the force constants of a perfect cell of 144 sites. Those lack the long-range field of the longest longitudinal optical waves, which may lie higher, or in a gap. Without that field a gap among the optical bands can also close, and a mode in it then isn't listed.", "local_modes": "In r²SCAN none was found about Si#2 and Al#1, whose motion is shared among the host's own modes, or only weakly localised.", "light_atoms_in_r²SCAN": [{"atom": "Si#2", "neighbours_Å": {"O#4": 1.76, "O#3": 1.761, "O#5": 1.816, "O#6": 1.817, "O#7": 1.851, "O#8": 1.852}, "principal_axes": [{"axis": "0.01 0.00 1.00", "force_constant_eV/Å²": 33.3, "own_wavenumber_cm⁻¹": 569, "quartiles_cm⁻¹": [400, 570, 680]}, {"axis": "-0.70 0.71 0.01", "force_constant_eV/Å²": 25.8, "own_wavenumber_cm⁻¹": 501, "quartiles_cm⁻¹": [380, 450, 600]}, {"axis": "0.71 0.70 0.00", "force_constant_eV/Å²": 17.1, "own_wavenumber_cm⁻¹": 407, "quartiles_cm⁻¹": [300, 390, 460]}]}, {"atom": "Al#1", "neighbours_Å": {"O#3": 1.893, "O#9": 1.894, "O#4": 1.895, "O#10": 1.895, "O#11": 1.908, "O#12": 1.909}, "principal_axes": [{"axis": "0.01 -0.01 1.00", "force_constant_eV/Å²": 25.6, "own_wavenumber_cm⁻¹": 508, "quartiles_cm⁻¹": [380, 520, 570]}, {"axis": "-0.66 0.75 0.01", "force_constant_eV/Å²": 17.1, "own_wavenumber_cm⁻¹": 415, "quartiles_cm⁻¹": [290, 380, 410]}, {"axis": "0.75 0.66 0.00", "force_constant_eV/Å²": 16.4, "own_wavenumber_cm⁻¹": 407, "quartiles_cm⁻¹": [320, 400, 450]}]}], "own_wavenumber_of_Si#2_along_its_stiffest_axis": {"by_method_cm⁻¹": {"r²SCAN": 569, "HSE06": 572, "PBEsol": 566, "RPBE": 569}, "methods'_range_as_%_of_their_mean": 1.0}, "bonds_by_method_Å": {"mean from Si#2 to O#4, O#3, O#5 and O#6": {"r²SCAN": 1.789, "HSE06": 1.788, "PBEsol": 1.789, "RPBE": 1.788}, "mean from Al#1 to O#3, O#9, O#4, O#10, O#11 and O#12": {"r²SCAN": 1.899, "HSE06": 1.905, "PBEsol": 1.897, "RPBE": 1.892}}, "host_crystal": {"primitive_cell_Å": ["0.0000 0.0000 2.8701", "4.4116 0.0000 0.0000", "0.0000 4.4116 0.0000"], "supercell_matrices": {"84 sites": [[3, -1, 0], [0, -2, -1], [-1, 1, -2]]}}, "run_times": ["r²SCAN relaxation, force constants and local modes, in VASP, in the small cell (84 atoms): 3,796 s on 16 vCPUs (Intel Xeon).", "HSE06 relaxation and displacements, in VASP, in the small cell (84 atoms): 1,550 s on 32 vCPUs (Intel Xeon).", "PBEsol relaxation and displacements, in VASP, in the small cell (84 atoms): 353 s on 16 vCPUs (Intel Xeon).", "RPBE relaxation and displacements, in VASP, in the small cell (84 atoms): 351 s on 16 vCPUs (AMD EPYC).", "r²SCAN single point at another spin, in VASP, in the small cell (84 atoms): 205 s on 16 vCPUs (AMD EPYC)."]}